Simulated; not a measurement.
{"formula": "RuPtAs6", "space_group": "C2/m", "property": "plasma frequency and Fermi velocity", "method": {"name": "r²SCAN", "program": "The DFT code and BoltzTraP2 26.3.1", "known_error": "In our tests on 28 metals, its plasma frequencies missed the measured ones by 13% in the median and were mostly too high, most of all in the magnets Fe and FeSn, at 1.7 and 2.6 times the measured."}, "caution": "Some of these results are doubtful; see the notes after them.", "values": {"plasma_frequency_eV": null, "rms_fermi_velocity_1e5_m_per_s": null, "resistivity_times_mean_free_path_1e-16_ohm_m2": null}, "structure": {"cell": {"a": 12.077, "b": 8.547, "c": 8.543, "beta": 134.94}, "sites": [["Ru", "4e", 0.25, 0.25, 0], ["Pt", "4f", 0.25, 0.25, 0.5], ["As", "4i", 0.1454, 0, 0.5023], ["As", "4i", 0.1584, 0, 0.8053], ["As", "8j", 0.0051, 0.3549, 0.6562], ["As", "8j", 0.1449, 0.1513, 0.1401]], "relaxed_in": "r²SCAN", "starting_structure": "a guess, made by putting other elements into another crystal's structure, and relaxing or resizing it with learned potentials"}, "ground_state": {"method": "r²SCAN", "program": "dft", "energy_above_hull_meV_per_atom": 0, "magnetic_order": "none"}, "notes_on_the_results": {"notes": ["BoltzTraP2 interpolated the bands from 4242 irreducible k-points. The sums over the Fermi surface are at 300 K, without spin–orbit coupling. The plasma frequency is Drude's, unscreened. All electrons are taken to have one mean free path λ, which isn't calculated. Correlations that make electrons heavier are left out. The figures below failed a check, so they are only a guide, and aren't given as values.", "The plasma frequency is 0.38 eV along b, 0.26 at 8° from a and 0.20 at 8° from the normal to the ab plane, with a root mean square of 0.29. The root-mean-square velocity is 3.52 × 10⁵ m/s. On their own k-mesh, these sums have 0.005 states per eV and atom at the Fermi level.", "The resistivity times λ is 1400 × 10⁻¹⁶ Ω m² along b, 2700 at 6° from a and 5500 at 6° from the normal to the ab plane, with a harmonic mean of 2300. A product of over 999 isn't given as a value, since it is only rough, and the k-mesh's noise can make it far too low.", "With under 0.02 states per eV and atom at the Fermi level the sums are unsure, since the k-meshes may miss or misjudge such small pockets of carriers. The valence and conduction bands overlap by next to nothing, if at all, so the number of carriers depends strongly on the temperature.", "A plasma frequency under 0.2 eV may be mostly the k-mesh's noise.", "The remaining notes are on the crystal's structure and ground state.", "The ground state's bands, in r²SCAN, touch or overlap only slightly, and that functional can close a real gap."]}, "run_times": {"this_property": ["r²SCAN single point with band energies, 13 runs (16 atoms, 180 k-points): from 20 s (bands at 78 k-points) to 2.1 min (bands at 702 k-points) on 16 vCPUs, summing to 13 min.", "BoltzTraP2, band interpolation and Boltzmann transport, 4 runs (16 atoms, 4 bands): from 2 s (78 irreducible k-points) to 9 s (1,403 irreducible k-points) on 4 vCPUs (AMD EPYC), summing to 18 s.", "BoltzTraP2, band interpolation and Boltzmann transport (16 atoms, 4 bands, 4,242 irreducible k-points): 44 s on 32 vCPUs (AMD EPYC).", "Together these used 3.8 vCPU-hours."]}}